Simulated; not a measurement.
{"series": "Diffusion of O in place of N, with one N vacancy, along grain boundaries of ZrN (rock salt)", "what_changes": "the boundary", "about": "These values are gathered from the members' own records, and the series may have further members that aren't given here. A pair of members is compared in the methods that have both. The methods disagree on it if two put it in opposite orders, each by more than any stated margin, and it's otherwise too close to tell if one is within that margin. Signs are counted likewise. A percentage is null where the mean size is within the margin. Agreement between methods doesn't show that they're right.", "quantities": [{"quantity": "migration barrier in the easiest direction, in eV", "methods_and_checks": ["r²SCAN forms and saddles in the DFT code, from a learned potential's search, with the other methods as single points on those structures, scaled to their own lattices. They're at 0 K, with one defect in a small periodic cell. Each migration barrier counts from the lowest state in its own cell, so a boundary that binds the mover can have a higher one than the crystal and still carry more. A migration barrier leaves out the cost of forming the defect. No antisites were sought. Too few measurements could be compared to pass or fail our migration barriers in conducting compounds. The mean error of r²SCAN was 1.56 eV for 3 loosely measured activation energies of guests in films of TiN (205% of their size, with all of ours too high). Such measurements disagree widely, and a film may have open gaps between its grains."], "members": [{"member": "Σ5 (210)[001] symmetric tilt boundary", "r²SCAN": 2.13, "PBEsol": 2.05, "RPBE": 1.88}, {"member": "Σ5 (310)[001] symmetric tilt boundary", "note": "For O in place of N, with one N vacancy, at the boundary: in r²SCAN, the cell without the defect is magnetic, which may be an artefact.", "r²SCAN": 2.43, "PBEsol": 2.34, "RPBE": 2.3}], "agreement": {"margin": 0.05, "all methods": {"on_each_member's_sign": {"agree": 2, "disagree": 0}, "on_each_pair's_order": {"agree": 1, "disagree": 0}}, "PBEsol against r²SCAN": {"on_each_member's_sign": {"agree": 2, "disagree": 0}, "on_each_pair's_order": {"agree": 1, "disagree": 0}, "mean_difference": -0.085, "mean_absolute_difference_as_percent_of_the_mean_size": 3.7, "mean_absolute_difference_in_changes_between_members_as_percent_of_their_mean_size": 3.3}, "RPBE against r²SCAN": {"on_each_member's_sign": {"agree": 2, "disagree": 0}, "on_each_pair's_order": {"agree": 1, "disagree": 0}, "mean_difference": -0.19, "mean_absolute_difference_as_percent_of_the_mean_size": 8.3, "mean_absolute_difference_in_changes_between_members_as_percent_of_their_mean_size": 40.0}}}, {"quantity": "segregation energy of the lowest state, in eV (negative where it's bound)", "methods_and_checks": ["r²SCAN forms and saddles in the DFT code, from a learned potential's search, with the other methods as single points on those structures, scaled to their own lattices. They're at 0 K, with one defect in a small periodic cell. Each migration barrier counts from the lowest state in its own cell, so a boundary that binds the mover can have a higher one than the crystal and still carry more. A migration barrier leaves out the cost of forming the defect. No antisites were sought. Too few measurements could be compared to pass or fail our migration barriers in conducting compounds. The mean error of r²SCAN was 1.56 eV for 3 loosely measured activation energies of guests in films of TiN (205% of their size, with all of ours too high). Such measurements disagree widely, and a film may have open gaps between its grains."], "members": [{"member": "Σ5 (210)[001] symmetric tilt boundary", "r²SCAN": -0.38, "PBEsol": -0.33, "RPBE": -0.18}, {"member": "Σ5 (310)[001] symmetric tilt boundary", "note": "For O in place of N, with one N vacancy, at the boundary: in r²SCAN, the cell without the defect is magnetic, which may be an artefact.", "r²SCAN": -1.04, "PBEsol": -1.12, "RPBE": -1.01}], "agreement": {"margin": 0.05, "all methods": {"on_each_member's_sign": {"agree": 2, "disagree": 0}, "on_each_pair's_order": {"agree": 1, "disagree": 0}}, "PBEsol against r²SCAN": {"on_each_member's_sign": {"agree": 2, "disagree": 0}, "on_each_pair's_order": {"agree": 1, "disagree": 0}, "mean_difference": -0.015, "mean_absolute_difference_as_percent_of_the_mean_size": 9.2, "mean_absolute_difference_in_changes_between_members_as_percent_of_their_mean_size": 19.7}, "RPBE against r²SCAN": {"on_each_member's_sign": {"agree": 2, "disagree": 0}, "on_each_pair's_order": {"agree": 1, "disagree": 0}, "mean_difference": 0.115, "mean_absolute_difference_as_percent_of_the_mean_size": 16.2, "mean_absolute_difference_in_changes_between_members_as_percent_of_their_mean_size": 25.8}}}, {"quantity": "migration barrier in the easiest direction less the perfect crystal's, in eV", "methods_and_checks": ["r²SCAN forms and saddles in the DFT code, from a learned potential's search, with the other methods as single points on those structures, scaled to their own lattices. They're at 0 K, with one defect in a small periodic cell. Each migration barrier counts from the lowest state in its own cell, so a boundary that binds the mover can have a higher one than the crystal and still carry more. A migration barrier leaves out the cost of forming the defect. No antisites were sought. Too few measurements could be compared to pass or fail our migration barriers in conducting compounds. The mean error of r²SCAN was 1.56 eV for 3 loosely measured activation energies of guests in films of TiN (205% of their size, with all of ours too high). Such measurements disagree widely, and a film may have open gaps between its grains."], "members": [{"member": "Σ5 (210)[001] symmetric tilt boundary", "r²SCAN": -0.95, "PBEsol": -1.15, "RPBE": -0.95}, {"member": "Σ5 (310)[001] symmetric tilt boundary", "note": "For O in place of N, with one N vacancy, at the boundary: in r²SCAN, the cell without the defect is magnetic, which may be an artefact.", "r²SCAN": -0.65, "PBEsol": -0.86, "RPBE": -0.53}], "agreement": {"margin": 0.05, "all methods": {"on_each_member's_sign": {"agree": 2, "disagree": 0}, "on_each_pair's_order": {"agree": 1, "disagree": 0}}, "PBEsol against r²SCAN": {"on_each_member's_sign": {"agree": 2, "disagree": 0}, "on_each_pair's_order": {"agree": 1, "disagree": 0}, "mean_difference": -0.205, "mean_absolute_difference_as_percent_of_the_mean_size": 25.6, "mean_absolute_difference_in_changes_between_members_as_percent_of_their_mean_size": 3.3}, "RPBE against r²SCAN": {"on_each_member's_sign": {"agree": 2, "disagree": 0}, "on_each_pair's_order": {"agree": 1, "disagree": 0}, "mean_difference": 0.06, "mean_absolute_difference_as_percent_of_the_mean_size": 7.5, "mean_absolute_difference_in_changes_between_members_as_percent_of_their_mean_size": 40.0}}}, {"quantity": "activation energy of that mover's dilute flux in the easiest direction less the perfect crystal's, in eV (with the segregation energy counted)", "methods_and_checks": ["r²SCAN forms and saddles in the DFT code, from a learned potential's search, with the other methods as single points on those structures, scaled to their own lattices. They're at 0 K, with one defect in a small periodic cell. Each migration barrier counts from the lowest state in its own cell, so a boundary that binds the mover can have a higher one than the crystal and still carry more. A migration barrier leaves out the cost of forming the defect. No antisites were sought. Too few measurements could be compared to pass or fail our migration barriers in conducting compounds. The mean error of r²SCAN was 1.56 eV for 3 loosely measured activation energies of guests in films of TiN (205% of their size, with all of ours too high). Such measurements disagree widely, and a film may have open gaps between its grains."], "members": [{"member": "Σ5 (210)[001] symmetric tilt boundary", "r²SCAN": -1.34, "PBEsol": -1.48, "RPBE": -1.12}, {"member": "Σ5 (310)[001] symmetric tilt boundary", "note": "For O in place of N, with one N vacancy, at the boundary: in r²SCAN, the cell without the defect is magnetic, which may be an artefact.", "r²SCAN": -1.69, "PBEsol": -1.98, "RPBE": -1.54}], "agreement": {"margin": 0.05, "all methods": {"on_each_member's_sign": {"agree": 2, "disagree": 0}, "on_each_pair's_order": {"agree": 1, "disagree": 0}}, "PBEsol against r²SCAN": {"on_each_member's_sign": {"agree": 2, "disagree": 0}, "on_each_pair's_order": {"agree": 1, "disagree": 0}, "mean_difference": -0.215, "mean_absolute_difference_as_percent_of_the_mean_size": 14.2, "mean_absolute_difference_in_changes_between_members_as_percent_of_their_mean_size": 42.9}, "RPBE against r²SCAN": {"on_each_member's_sign": {"agree": 2, "disagree": 0}, "on_each_pair's_order": {"agree": 1, "disagree": 0}, "mean_difference": 0.185, "mean_absolute_difference_as_percent_of_the_mean_size": 12.2, "mean_absolute_difference_in_changes_between_members_as_percent_of_their_mean_size": 20.0}}}]}